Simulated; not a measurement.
{"step": "RuO(dmpd)* → Ru(dmpd)* + O*", "abbreviations": {"dmpd": "2,4-dimethylpentadienyl, C7H11"}, "face": "Ru(10-11)", "method": "r²SCAN+rVV10 single points in two plane-wave PAW programs, our DFT code and VASP 6.6.1 (at 600 eV, mostly on its GW or hard potentials, with real-space projectors and from a rough start in RPBE), on a saddle and the minima on its two sides, as rev-vdW-DF2 made them from a learned potential's path. They share the slab of 56 atoms, the k-mesh and the smearing. Both values are without spin, so that they can be compared. rev-vdW-DF2 found no moment at the saddle, though r²SCAN may have a lower, magnetic state. The minima needn't be the lowest states of the reactants and products, and a star marks what is adsorbed. This tests the programs, and says nothing of the functional's own error.", "bonded": {"before": "Ru to 4 Ru; C to 2 Ru; C to 1 Ru (×2); O to 2 Ru", "top": "Ru to 4 Ru; C to 2 Ru; C to 1 Ru (×2); O to 2 Ru", "after": "Ru to 4 Ru; C to 2 Ru; C to 1 Ru (×2); O to 3 Ru"}, "top_above_the_minimum_before_it_eV": {"our DFT code": 0.043, "VASP": 0.044, "difference": "0.001 eV, of values near zero"}, "top_above_the_minimum_after_it_eV": {"our DFT code": 0.157, "VASP": 0.155, "difference": "0.002 eV, 1.3% of their mean size"}, "run_times": ["r²SCAN+rVV10 single point on a slab in our DFT code, with a search for lower electronic states, 3 runs (76 atoms): 139 to 212 s each on 16 vCPUs (AMD EPYC, Intel Xeon)."]}